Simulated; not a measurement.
{"series": "Core-level shifts of the host's atoms around a guest on a site of Zr next to a vacancy of O in monoclinic ZrO₂", "what_changes": "the guest and the charge, and with them at times the shape or the kind of site", "about": "These values are gathered from the members' own records, and the series may have further members that aren't given here. A pair of members is compared in the methods that have both. The methods disagree on it if two put it in opposite orders, each by more than any stated margin, and it's otherwise too close to tell if one is within that margin. Signs are counted likewise. A percentage is null where the mean size is within the margin. Agreement between methods doesn't show that they're right.", "quantities": [{"quantity": "the O 1s shift of any O that is bonded to H, or else of the defect's own O, or else of the one whose bonds it changes most, or if our count of bonds finds none, of the one within 5.5 Å that has the largest initial-state shift, against its own site in the perfect crystal (or, if it's on none, the mean of the sites), in eV", "methods_and_checks": ["Each is a ΔSCF shift in VASP, with a whole core hole, on r²SCAN's structure in a cell of 144 sites, and is positive for a higher binding energy. A small v is a vacancy. This method missed its lab check: r²SCAN's shifts of hosts' atoms were a mean 56% off those measured for the same bonds at surfaces, at interfaces and in films, mostly too large at charged defects and too small at neutral ones, and its shifts of guests were 89% off. That of Si–H in silicon had the wrong sign, and no metal's line was checked."], "members": [{"member": "Al_Zr–v_O(+1)", "note": "The O is on or near a site of its own, 1.9 Å from the nearest part of the defect, and has 1 Al at 1.92 Å and 2 Zr at 2.05 to 2.09 Å. The empty site of O is of kind 2 of 2, which has 3 Zr at 2.05 to 2.16 Å in the perfect crystal. Another O's initial-state shift in r²SCAN is the other way, -0.19 eV against this one's +0.19.", "r²SCAN": 0.34, "HSE06": 0.34, "PBEsol": 0.31}, {"member": "Al_Zr–v_O(-1)", "note": "The O is on or near a site of its own, 2.0 Å from the nearest part of the defect, and has 1 Al at 1.99 Å and 3 Zr at 2.16 to 2.56 Å. The empty site of O is of kind 1 of 2, which has 4 Zr at 2.15 to 2.27 Å in the perfect crystal.", "r²SCAN": -0.53, "HSE06": -0.59, "PBEsol": -0.52}, {"member": "Ca_Zr–v_O(-2)", "note": "The O is on or near a site of its own, 2.2 Å from the nearest part of the defect, and has 2 Zr at 1.96 to 2.07 Å and 1 Ca at 2.20 Å. The empty site of O is of kind 2 of 2, which has 3 Zr at 2.05 to 2.16 Å in the perfect crystal.", "r²SCAN": -0.76, "HSE06": -0.82, "PBEsol": -0.74}, {"member": "Ca_Zr–v_O(0)", "note": "The O is on or near a site of its own, 2.2 Å from the nearest part of the defect, and has 2 Zr at 1.98 to 2.08 Å and 1 Ca at 2.20 Å. The empty site of O is of kind 2 of 2, which has 3 Zr at 2.05 to 2.16 Å in the perfect crystal. Another O's initial-state shift in r²SCAN is the other way, +0.51 eV against this one's -0.59.", "r²SCAN": -0.55, "HSE06": -0.58, "PBEsol": -0.53}, {"member": "Ga_Zr–v_O(+1)", "note": "The O is on or near a site of its own, 2.0 Å from the nearest part of the defect, and has 1 Ga at 1.99 Å and 3 Zr at 2.14 to 2.49 Å. The empty site of O is of kind 2 of 2, which has 3 Zr at 2.05 to 2.16 Å in the perfect crystal. Another O's initial-state shift in r²SCAN is the other way, -0.23 eV against this one's +0.50.", "r²SCAN": 0.37, "HSE06": 0.36, "PBEsol": 0.33}, {"member": "Ga_Zr–v_O(-1)", "note": "The O is on or near a site of its own, 2.1 Å from the nearest part of the defect, and has 1 Ga at 2.08 Å and 3 Zr at 2.20 to 2.27 Å. The empty site of O is of kind 2 of 2, which has 3 Zr at 2.05 to 2.16 Å in the perfect crystal.", "r²SCAN": -0.4, "HSE06": -0.43, "PBEsol": -0.39}, {"member": "Ga_Zr–v_O(-3)", "note": "The O is on or near a site of its own, 1.9 Å from the nearest part of the defect, and has 1 Ga at 1.89 Å and 2 Zr at 2.07 to 2.16 Å. The empty site of O is of kind 2 of 2, which has 3 Zr at 2.05 to 2.16 Å in the perfect crystal.", "r²SCAN": -0.49, "HSE06": -0.53, "PBEsol": -0.46}, {"member": "Ge_Zr–v_O(+2)", "note": "The O is on or near a site of its own, 1.8 Å from the nearest part of the defect, and has 1 Ge at 1.85 Å and 3 Zr at 2.19 to 2.71 Å. The empty site of O is of kind 2 of 2, which has 3 Zr at 2.05 to 2.16 Å in the perfect crystal.", "r²SCAN": 1.01, "HSE06": 1.02, "PBEsol": 0.91}, {"member": "Ge_Zr–v_O(-2)", "note": "The O is on or near a site of its own, 2.0 Å from the nearest part of the defect, and has 1 Ge at 1.96 Å and 2 Zr at 2.02 to 2.14 Å. The empty site of O is of kind 2 of 2, which has 3 Zr at 2.05 to 2.16 Å in the perfect crystal.", "r²SCAN": -0.53, "HSE06": -0.6, "PBEsol": -0.49}, {"member": "Ge_Zr–v_O(0)", "note": "The O is on or near a site of its own, 2.0 Å from the nearest part of the defect, and has 1 Ge at 1.97 Å and 2 Zr at 2.03 to 2.06 Å. The empty site of O is of kind 2 of 2, which has 3 Zr at 2.05 to 2.16 Å in the perfect crystal. Another O's initial-state shift in r²SCAN is the other way, -0.56 eV against this one's +0.22.", "r²SCAN": 0.15, "HSE06": 0.13, "PBEsol": 0.14}, {"member": "Hf_Zr–v_O(+2)", "note": "The O is on or near a site of its own, 2.1 Å from the nearest part of the defect, and has 3 Zr at 2.10 to 2.42 Å and 1 Hf at 2.13 Å. The empty site of O is of kind 2 of 2, which has 3 Zr at 2.05 to 2.16 Å in the perfect crystal.", "r²SCAN": 0.81, "HSE06": 0.83, "PBEsol": 0.75}, {"member": "Hf_Zr–v_O(0)", "note": "The O is on or near a site of its own, 2.1 Å from the nearest part of the defect, and has 1 Hf at 2.11 Å and 3 Zr at 2.15 to 2.32 Å. The empty site of O is of kind 1 of 2, which has 4 Zr at 2.15 to 2.27 Å in the perfect crystal.", "r²SCAN": 0.02, "HSE06": 0.0, "PBEsol": 0.02}, {"member": "La_Zr–v_O(+1)", "note": "The O is on or near a site of its own, 2.2 Å from the nearest part of the defect, and has 2 Zr at 2.00 to 2.11 Å and 1 La at 2.23 Å. The empty site of O is of kind 2 of 2, which has 3 Zr at 2.05 to 2.16 Å in the perfect crystal. Another O shifts the other way, by +0.66 eV in r²SCAN.", "r²SCAN": -0.15, "HSE06": -0.17, "PBEsol": -0.13}, {"member": "La_Zr–v_O(-1)", "note": "The O is on or near a site of its own, 2.3 Å from the nearest part of the defect, and has 2 Zr at 1.99 to 2.10 Å and 1 La at 2.25 Å. The empty site of O is of kind 2 of 2, which has 3 Zr at 2.05 to 2.16 Å in the perfect crystal.", "r²SCAN": -0.5, "HSE06": -0.54, "PBEsol": -0.47}, {"member": "Mg_Zr–v_O(-2)", "note": "The O is on or near a site of its own, 2.0 Å from the nearest part of the defect, and has 2 Zr at 2.00 to 2.09 Å and 1 Mg at 2.02 Å. The empty site of O is of kind 1 of 2, which has 4 Zr at 2.15 to 2.27 Å in the perfect crystal.", "r²SCAN": -0.76, "HSE06": -0.81, "PBEsol": -0.74}, {"member": "Mg_Zr–v_O(0)", "note": "The O is on or near a site of its own, 2.2 Å from the nearest part of the defect, and has 3 Zr at 2.10 to 2.23 Å and 1 Mg at 2.23 Å. The empty site of O is of kind 2 of 2, which has 3 Zr at 2.05 to 2.16 Å in the perfect crystal. Another O's initial-state shift in r²SCAN is the other way, +0.39 eV against this one's -0.54.", "r²SCAN": -0.51, "HSE06": -0.55, "PBEsol": -0.49}, {"member": "Nb_Zr–v_O(+1)", "note": "The O is on or near a site of its own, 1.9 Å from the nearest part of the defect, and has 1 Nb at 1.90 Å and 2 Zr at 2.15 to 2.28 Å. The empty site of O is of kind 2 of 2, which has 3 Zr at 2.05 to 2.16 Å in the perfect crystal.", "r²SCAN": 0.73, "HSE06": 0.73, "PBEsol": 0.72}, {"member": "Sc_Zr–v_O(+1)", "note": "The O is on or near a site of its own, 2.1 Å from the nearest part of the defect, and has 2 Zr at 2.01 to 2.12 Å and 1 Sc at 2.14 Å. The empty site of O is of kind 2 of 2, which has 3 Zr at 2.05 to 2.16 Å in the perfect crystal.", "r²SCAN": 0.2, "HSE06": 0.21, "PBEsol": 0.19}, {"member": "Sc_Zr–v_O(-1)", "note": "The O is on or near a site of its own, 2.0 Å from the nearest part of the defect, and has 2 Zr at 2.03 to 2.12 Å and 1 Sc at 2.05 Å. The empty site of O is of kind 1 of 2, which has 4 Zr at 2.15 to 2.27 Å in the perfect crystal.", "r²SCAN": -0.46, "HSE06": -0.47, "PBEsol": -0.44}, {"member": "Si_Zr–v_O(+2)", "note": "The O is part of the defect itself, on no site of O's own or sharing one, and has 1 Si at 1.70 Å and 2 Zr at 2.17 to 2.69 Å. The empty site of O is of kind 1 of 2, which has 4 Zr at 2.15 to 2.27 Å in the perfect crystal. The empty site of O is of kind 2 of 2, which has 3 Zr at 2.05 to 2.16 Å in the perfect crystal.", "r²SCAN": 1.19, "HSE06": 1.18, "PBEsol": 1.06}, {"member": "Si_Zr–v_O(0)", "note": "The O is on or near a site of its own, 1.7 Å from the nearest part of the defect, and has 1 Si at 1.69 Å and 2 Zr at 2.14 to 2.22 Å. The empty site of O is of kind 2 of 2, which has 3 Zr at 2.05 to 2.16 Å in the perfect crystal. Another O's initial-state shift in r²SCAN is the other way, -0.62 eV against this one's +0.30.", "r²SCAN": 0.54, "HSE06": 0.51, "PBEsol": 0.51}, {"member": "Sr_Zr–v_O(-2)", "note": "The O is on or near a site of its own, 2.3 Å from the nearest part of the defect, and has 2 Zr at 1.96 to 2.06 Å and 1 Sr at 2.30 Å. The empty site of O is of kind 2 of 2, which has 3 Zr at 2.05 to 2.16 Å in the perfect crystal.", "r²SCAN": -0.9, "HSE06": -0.95, "PBEsol": -0.86}, {"member": "Sr_Zr–v_O(0)", "note": "The O is on or near a site of its own, 2.3 Å from the nearest part of the defect, and has 2 Zr at 1.96 to 2.07 Å and 1 Sr at 2.28 Å. The empty site of O is of kind 2 of 2, which has 3 Zr at 2.05 to 2.16 Å in the perfect crystal. Another O's initial-state shift in r²SCAN is the other way, +0.55 eV against this one's -0.65.", "r²SCAN": -0.59, "HSE06": -0.62, "PBEsol": -0.56}, {"member": "Ta_Zr–v_O(+1)", "note": "The O is on or near a site of its own, 1.9 Å from the nearest part of the defect, and has 1 Ta at 1.94 Å and 2 Zr at 2.15 to 2.18 Å. The empty site of O is of kind 1 of 2, which has 4 Zr at 2.15 to 2.27 Å in the perfect crystal.", "r²SCAN": 0.59, "HSE06": 0.6, "PBEsol": 0.58}, {"member": "Ta_Zr–v_O(-1)", "note": "The O is on or near a site of its own, 2.0 Å from the nearest part of the defect, and has 1 Ta at 2.01 Å and 2 Zr at 2.05 to 2.10 Å. The empty site of O is of kind 1 of 2, which has 4 Zr at 2.15 to 2.27 Å in the perfect crystal. Another O's initial-state shift in r²SCAN is the other way, -0.34 eV against this one's +0.26.", "r²SCAN": 0.13, "HSE06": 0.07, "PBEsol": 0.19}, {"member": "Ta_Zr–v_O(-3)", "note": "The O is on or near a site of its own, 2.1 Å from the nearest part of the defect, and has 3 Zr at 2.07 to 2.29 Å and 1 Ta at 2.15 Å. The empty site of O is of kind 2 of 2, which has 3 Zr at 2.05 to 2.16 Å in the perfect crystal.", "r²SCAN": -0.69, "HSE06": -0.8, "PBEsol": -0.56}, {"member": "Ti_Zr–v_O(+2)", "note": "The O is on or near a site of its own, 1.9 Å from the nearest part of the defect, and has 1 Ti at 1.91 Å and 3 Zr at 2.17 to 2.33 Å. The empty site of O is of kind 2 of 2, which has 3 Zr at 2.05 to 2.16 Å in the perfect crystal.", "r²SCAN": 0.65, "HSE06": 0.68, "PBEsol": 0.62}, {"member": "Y_Zr–v_O(+1)", "note": "The O is on or near a site of its own, 2.2 Å from the nearest part of the defect, and has 2 Zr at 2.00 to 2.11 Å and 1 Y at 2.24 Å. The empty site of O is of kind 2 of 2, which has 3 Zr at 2.05 to 2.16 Å in the perfect crystal. Another O's initial-state shift in r²SCAN is the other way, -0.17 eV against this one's +0.19.", "r²SCAN": 0.2, "HSE06": 0.2, "PBEsol": 0.18}, {"member": "Y_Zr–v_O(-1)", "note": "The O is on or near a site of its own, 2.2 Å from the nearest part of the defect, and has 2 Zr at 2.00 to 2.11 Å and 1 Y at 2.16 Å. The empty site of O is of kind 2 of 2, which has 3 Zr at 2.05 to 2.16 Å in the perfect crystal.", "r²SCAN": -0.37, "HSE06": -0.41, "PBEsol": -0.36}], "agreement": {"margin": 0.1, "all methods": {"on_each_member's_sign": {"agree": 27, "disagree": 0, "too_close_to_tell": 2}, "on_each_pair's_order": {"agree": 349, "disagree": 0, "too_close_to_tell": 57}}, "HSE06 against r²SCAN": {"on_each_member's_sign": {"agree": 27, "disagree": 0, "too_close_to_tell": 2}, "on_each_pair's_order": {"agree": 358, "disagree": 0, "too_close_to_tell": 48}, "mean_difference": -0.0259, "mean_absolute_difference_as_percent_of_the_mean_size": 6.0, "mean_absolute_difference_in_changes_between_members_as_percent_of_their_mean_size": 5.1}, "PBEsol against r²SCAN": {"on_each_member's_sign": {"agree": 28, "disagree": 0, "too_close_to_tell": 1}, "on_each_pair's_order": {"agree": 350, "disagree": 0, "too_close_to_tell": 56}, "mean_difference": 0.00103, "mean_absolute_difference_as_percent_of_the_mean_size": 6.5, "mean_absolute_difference_in_changes_between_members_as_percent_of_their_mean_size": 7.4}}}, {"quantity": "the Zr 3d shift of the defect's own Zr, or else of the one whose bonds it changes most, or if our count of bonds finds none, of the one within 5.5 Å that has the largest initial-state shift, against its own site in the perfect crystal (or, if it's on none, the mean of the sites), in eV", "methods_and_checks": ["Each is a ΔSCF shift in VASP, with a whole core hole, on r²SCAN's structure in a cell of 144 sites, and is positive for a higher binding energy. A small v is a vacancy. This method missed its lab check: r²SCAN's shifts of hosts' atoms were a mean 56% off those measured for the same bonds at surfaces, at interfaces and in films, mostly too large at charged defects and too small at neutral ones, and its shifts of guests were 89% off. That of Si–H in silicon had the wrong sign, and no metal's line was checked."], "members": [{"member": "Al_Zr–v_O(+1)", "note": "The Zr is on or near a site of its own, 2.3 Å from the nearest part of the defect, and has 6 O at 2.04 to 2.22 Å. The empty site of O is of kind 2 of 2, which has 3 Zr at 2.05 to 2.16 Å in the perfect crystal.", "r²SCAN": 0.33, "HSE06": 0.37, "PBEsol": 0.32}, {"member": "Al_Zr–v_O(-1)", "note": "The Zr is on or near a site of its own, 2.1 Å from the nearest part of the defect, and has 6 O at 2.07 to 2.30 Å. The empty site of O is of kind 1 of 2, which has 4 Zr at 2.15 to 2.27 Å in the perfect crystal.", "r²SCAN": -1.27, "HSE06": -1.41, "PBEsol": -1.12}, {"member": "Ca_Zr–v_O(-2)", "note": "The Zr is on or near a site of its own, 2.0 Å from the nearest part of the defect, and has 6 O at 2.05 to 2.33 Å. The empty site of O is of kind 2 of 2, which has 3 Zr at 2.05 to 2.16 Å in the perfect crystal.", "r²SCAN": -1.62, "HSE06": -1.86, "PBEsol": -1.4}, {"member": "Ca_Zr–v_O(0)", "note": "The Zr is on or near a site of its own, 2.3 Å from the nearest part of the defect, and has 6 O at 2.03 to 2.16 Å. The empty site of O is of kind 2 of 2, which has 3 Zr at 2.05 to 2.16 Å in the perfect crystal. Another Zr's initial-state shift in r²SCAN is the other way, -0.26 eV against this one's +0.18.", "r²SCAN": 0.2, "HSE06": 0.24, "PBEsol": 0.19}, {"member": "Ga_Zr–v_O(+1)", "note": "The Zr is on or near a site of its own, 2.2 Å from the nearest part of the defect, and has 6 O at 2.04 to 2.24 Å. The empty site of O is of kind 2 of 2, which has 3 Zr at 2.05 to 2.16 Å in the perfect crystal.", "r²SCAN": 0.36, "HSE06": 0.39, "PBEsol": 0.35}, {"member": "Ga_Zr–v_O(-1)", "note": "The Zr is on or near a site of its own, 2.2 Å from the nearest part of the defect, and has 6 O at 2.00 to 2.26 Å. The empty site of O is of kind 2 of 2, which has 3 Zr at 2.05 to 2.16 Å in the perfect crystal.", "r²SCAN": -0.45, "HSE06": -0.48, "PBEsol": -0.41}, {"member": "Ga_Zr–v_O(-3)", "note": "The Zr is on or near a site of its own, 2.1 Å from the nearest part of the defect, and has 6 O at 2.08 to 2.24 Å and 1 Ga at 2.75 Å. The empty site of O is of kind 2 of 2, which has 3 Zr at 2.05 to 2.16 Å in the perfect crystal.", "r²SCAN": -2.05, "HSE06": -2.37, "PBEsol": -1.79}, {"member": "Ge_Zr–v_O(+2)", "note": "The Zr is on or near a site of its own, 2.2 Å from the nearest part of the defect, and has 6 O at 2.03 to 2.24 Å. The empty site of O is of kind 2 of 2, which has 3 Zr at 2.05 to 2.16 Å in the perfect crystal.", "r²SCAN": 0.59, "HSE06": 0.64, "PBEsol": 0.58}, {"member": "Ge_Zr–v_O(-2)", "note": "The Zr is on or near a site of its own, 2.2 Å from the nearest part of the defect, and has 6 O at 2.05 to 2.30 Å. The empty site of O is of kind 2 of 2, which has 3 Zr at 2.05 to 2.16 Å in the perfect crystal. With the hole the far atoms feel only part of the charge that they do of a hole in the perfect crystal (73% in r²SCAN and 69% in PBEsol). So some charge may have fallen towards that hole, or another final state may lie close by, and this shift is less sure.", "r²SCAN": -1.53, "HSE06": -1.73, "PBEsol": -1.36}, {"member": "Ge_Zr–v_O(0)", "note": "The Zr is on or near a site of its own, 2.2 Å from the nearest part of the defect, and has 6 O at 2.02 to 2.17 Å. The empty site of O is of kind 2 of 2, which has 3 Zr at 2.05 to 2.16 Å in the perfect crystal. Another Zr's initial-state shift in r²SCAN is the other way, -0.26 eV against this one's +0.27.", "r²SCAN": 0.22, "HSE06": 0.26, "PBEsol": 0.21}, {"member": "Hf_Zr–v_O(+2)", "note": "The Zr is on or near a site of its own, 2.3 Å from the nearest part of the defect, and has 6 O at 2.04 to 2.22 Å. The empty site of O is of kind 2 of 2, which has 3 Zr at 2.05 to 2.16 Å in the perfect crystal.", "r²SCAN": 0.47, "HSE06": 0.51, "PBEsol": 0.47}, {"member": "Hf_Zr–v_O(0)", "note": "The Zr is on or near a site of its own, 2.2 Å from the nearest part of the defect, and has 6 O at 2.05 to 2.26 Å. The empty site of O is of kind 1 of 2, which has 4 Zr at 2.15 to 2.27 Å in the perfect crystal.", "r²SCAN": -0.98, "HSE06": -1.09, "PBEsol": -0.85}, {"member": "La_Zr–v_O(+1)", "note": "The Zr is on or near a site of its own, 2.3 Å from the nearest part of the defect, and has 6 O at 2.04 to 2.16 Å. The empty site of O is of kind 2 of 2, which has 3 Zr at 2.05 to 2.16 Å in the perfect crystal.", "r²SCAN": 0.36, "HSE06": 0.4, "PBEsol": 0.34}, {"member": "La_Zr–v_O(-1)", "note": "The Zr is on or near a site of its own, 2.0 Å from the nearest part of the defect, and has 6 O at 2.10 to 2.36 Å. The empty site of O is of kind 2 of 2, which has 3 Zr at 2.05 to 2.16 Å in the perfect crystal.", "r²SCAN": -1.22, "HSE06": -1.38, "PBEsol": -1.01}, {"member": "Mg_Zr–v_O(-2)", "note": "The Zr is on or near a site of its own, 2.1 Å from the nearest part of the defect, and has 6 O at 2.09 to 2.22 Å. The empty site of O is of kind 1 of 2, which has 4 Zr at 2.15 to 2.27 Å in the perfect crystal.", "r²SCAN": -1.43, "HSE06": -1.57, "PBEsol": -1.27}, {"member": "Mg_Zr–v_O(0)", "note": "The Zr is on or near a site of its own, 2.3 Å from the nearest part of the defect, and has 6 O at 2.04 to 2.23 Å. The empty site of O is of kind 2 of 2, which has 3 Zr at 2.05 to 2.16 Å in the perfect crystal. Another Zr's initial-state shift in r²SCAN is the other way, -0.21 eV against this one's +0.22.", "r²SCAN": 0.21, "HSE06": 0.25, "PBEsol": 0.21}, {"member": "Nb_Zr–v_O(+1)", "note": "The Zr is on or near a site of its own, 2.1 Å from the nearest part of the defect, and has 6 O at 2.03 to 2.27 Å. The empty site of O is of kind 2 of 2, which has 3 Zr at 2.05 to 2.16 Å in the perfect crystal.", "r²SCAN": -0.55, "HSE06": -0.6, "PBEsol": -0.47}, {"member": "Sc_Zr–v_O(+1)", "note": "The Zr is on or near a site of its own, 2.3 Å from the nearest part of the defect, and has 6 O at 2.03 to 2.16 Å. The empty site of O is of kind 2 of 2, which has 3 Zr at 2.05 to 2.16 Å in the perfect crystal.", "r²SCAN": 0.33, "HSE06": 0.36, "PBEsol": 0.32}, {"member": "Sc_Zr–v_O(-1)", "note": "The Zr is on or near a site of its own, 2.2 Å from the nearest part of the defect, and has 6 O at 2.07 to 2.23 Å. The empty site of O is of kind 1 of 2, which has 4 Zr at 2.15 to 2.27 Å in the perfect crystal.", "r²SCAN": -1.2, "HSE06": -1.33, "PBEsol": -1.06}, {"member": "Si_Zr–v_O(+2)", "note": "The Zr is on or near a site of its own, 2.2 Å from the nearest part of the defect, and has 6 O at 2.02 to 2.24 Å. The empty site of O is of kind 1 of 2, which has 4 Zr at 2.15 to 2.27 Å in the perfect crystal. The empty site of O is of kind 2 of 2, which has 3 Zr at 2.05 to 2.16 Å in the perfect crystal.", "r²SCAN": 0.61, "HSE06": 0.66, "PBEsol": 0.6}, {"member": "Si_Zr–v_O(0)", "note": "The Zr is on or near a site of its own, 2.2 Å from the nearest part of the defect, and has 6 O at 2.02 to 2.18 Å. The empty site of O is of kind 2 of 2, which has 3 Zr at 2.05 to 2.16 Å in the perfect crystal. Another Zr's initial-state shift in r²SCAN is the other way, -0.29 eV against this one's +0.29.", "r²SCAN": 0.09, "HSE06": 0.14, "PBEsol": 0.09}, {"member": "Sr_Zr–v_O(-2)", "note": "The Zr is on or near a site of its own, 2.0 Å from the nearest part of the defect, and has 6 O at 2.09 to 2.38 Å. The empty site of O is of kind 2 of 2, which has 3 Zr at 2.05 to 2.16 Å in the perfect crystal. With the hole the lowest empty level lies only 0.18 eV in PBEsol above the highest filled one, at this k-point. So some charge may have fallen towards that hole, or another final state may lie close by, and this shift is less sure.", "r²SCAN": -1.44, "HSE06": -1.63, "PBEsol": -1.2}, {"member": "Sr_Zr–v_O(0)", "note": "The Zr is on or near a site of its own, 2.3 Å from the nearest part of the defect, and has 6 O at 2.04 to 2.16 Å. The empty site of O is of kind 2 of 2, which has 3 Zr at 2.05 to 2.16 Å in the perfect crystal. Another Zr's initial-state shift in r²SCAN is the other way, -0.32 eV against this one's +0.20.", "r²SCAN": 0.22, "HSE06": 0.25, "PBEsol": 0.2}, {"member": "Ta_Zr–v_O(+1)", "note": "The Zr is on or near a site of its own, 2.2 Å from the nearest part of the defect, and has 6 O at 2.05 to 2.25 Å. The empty site of O is of kind 1 of 2, which has 4 Zr at 2.15 to 2.27 Å in the perfect crystal.", "r²SCAN": -0.67, "HSE06": -0.76, "PBEsol": -0.57}, {"member": "Ta_Zr–v_O(-1)", "note": "The Zr is on or near a site of its own, 2.1 Å from the nearest part of the defect, and has 6 O at 2.11 to 2.23 Å. The empty site of O is of kind 1 of 2, which has 4 Zr at 2.15 to 2.27 Å in the perfect crystal. With the hole the far atoms feel only part of the charge that they do of a hole in the perfect crystal (68% in r²SCAN and 68% in PBEsol). So some charge may have fallen towards that hole, or another final state may lie close by, and this shift is less sure.", "r²SCAN": -1.75, "HSE06": -1.92, "PBEsol": -1.55}, {"member": "Ta_Zr–v_O(-3)", "note": "The Zr is on or near a site of its own, 1.9 Å from the nearest part of the defect, and has 6 O at 2.14 to 2.53 Å and 1 Ta at 2.77 Å. The empty site of O is of kind 2 of 2, which has 3 Zr at 2.05 to 2.16 Å in the perfect crystal. With the hole the far atoms feel only part of the charge that they do of a hole in the perfect crystal (55% in r²SCAN, 59% in HSE06 and 53% in PBEsol). So some charge may have fallen towards that hole, or another final state may lie close by, and this shift is less sure.", "r²SCAN": -3.19, "HSE06": -3.48, "PBEsol": -2.83}, {"member": "Ti_Zr–v_O(+2)", "note": "The Zr is on or near a site of its own, 2.3 Å from the nearest part of the defect, and has 6 O at 2.04 to 2.23 Å. The empty site of O is of kind 2 of 2, which has 3 Zr at 2.05 to 2.16 Å in the perfect crystal.", "r²SCAN": 0.44, "HSE06": 0.49, "PBEsol": 0.44}, {"member": "Y_Zr–v_O(+1)", "note": "The Zr is on or near a site of its own, 2.3 Å from the nearest part of the defect, and has 6 O at 2.04 to 2.16 Å. The empty site of O is of kind 2 of 2, which has 3 Zr at 2.05 to 2.16 Å in the perfect crystal.", "r²SCAN": 0.34, "HSE06": 0.38, "PBEsol": 0.33}, {"member": "Y_Zr–v_O(-1)", "note": "The Zr is on or near a site of its own, 2.0 Å from the nearest part of the defect, and has 6 O at 2.05 to 2.31 Å. The empty site of O is of kind 2 of 2, which has 3 Zr at 2.05 to 2.16 Å in the perfect crystal.", "r²SCAN": -1.3, "HSE06": -1.48, "PBEsol": -1.11}], "agreement": {"margin": 0.1, "all methods": {"on_each_member's_sign": {"agree": 28, "disagree": 0, "too_close_to_tell": 1}, "on_each_pair's_order": {"agree": 367, "disagree": 0, "too_close_to_tell": 39}}, "HSE06 against r²SCAN": {"on_each_member's_sign": {"agree": 28, "disagree": 0, "too_close_to_tell": 1}, "on_each_pair's_order": {"agree": 370, "disagree": 0, "too_close_to_tell": 36}, "mean_difference": -0.0645, "mean_absolute_difference_as_percent_of_the_mean_size": 11.8, "mean_absolute_difference_in_changes_between_members_as_percent_of_their_mean_size": 11.8}, "PBEsol against r²SCAN": {"on_each_member's_sign": {"agree": 28, "disagree": 0, "too_close_to_tell": 1}, "on_each_pair's_order": {"agree": 370, "disagree": 0, "too_close_to_tell": 36}, "mean_difference": 0.0872, "mean_absolute_difference_as_percent_of_the_mean_size": 10.9, "mean_absolute_difference_in_changes_between_members_as_percent_of_their_mean_size": 10.8}}}]}